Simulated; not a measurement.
{"series": "Thermal ALD from MoF5 and SiHCl3 and then H2", "what_changes": "the film or its face", "about": "These values are gathered from the members' own records, and the series may have further members that aren't given here. A pair of members is compared in the methods that have both. The methods disagree on it if two put it in opposite orders, each by more than any stated margin, and it's otherwise too close to tell if one is within that margin. Signs are counted likewise. A percentage is null where the mean size is within the margin. Agreement between methods doesn't show that they're right.", "quantities": [{"quantity": "the lowest temperature at which the film grows, limited or not, in K", "methods_and_checks": ["Our own mean-field simulations of thermal ALD on one face of the film, every 25 °C from 50 to 650 °C, with rate constants from plane-wave DFT: rev-vdW-DF2's structures and vibrations, and each functional's single points. Doses are 10 Pa of the precursor for 2 s and 100 Pa of each co-reactant for 10 s. optB88-vdW is close kin to rev-vdW-DF2, and RPBE has no dispersion, which can give a molecule a false barrier to landing. The model has only the film's own surface and buries free carbon only where a quantity says so, so it can miss the decomposition that ends a real window. It assumes that by-products never return, so that an uphill cycle can run, that a dose of Si or B limits itself, and that just one layer of a compound film can react in a cycle, and mixes freely. It also assumes that H and a co-reactant's own species don't crowd the precursor's, though in DFT's layers they do. Many windows rest on that, so a note gives rev-vdW-DF2's value with shared crowding where it differs. Each cycle has its own list of steps, whose choice can change a carbon-bearing precursor's growth hundreds of times, and decide whether there is any. A full layer can jam, since a step's products need their whole size in it, which can give a false lack of growth. Growth can be very sensitive to those sizes: making one residue 7% smaller cut one cycle's a hundredfold, and giving fragments that differ only in H their own sizes, in place of one, moved some onsets by over 200 K, in several functionals alike. Growth counts as the film's where it's near its composition, the precursor doesn't go on depositing with its residues, and no one foreign solid stays favoured, with over one atom a nm² of its foreign elements on the face, through all the doses (in unlimited growth, the precursor's) of the last cycle, or of most of the last ones where they swing. One usually is after some dose, so a real film may be impure. Growth doesn't count as self-limited where a longer dose of the precursor, or of a co-reactant with Al or Zn, was found to raise the deposit steeply, to several layers. All four functionals put every checked deposition from a halide, a carbonyl or RuO4 too far uphill, by about half of its enthalpy's mean size, so a lack of growth, or etching, may be false even where they agree. This model missed our pass mark against published processes (70% of each outcome right, and temperatures within 50 K, better than guessing their median and 75% in order). So did an earlier version, whose cases guided its changes. It ran at its own doses, on flat faces, and is fitted to no case, but wasn't built blind to any. Growth counted, self-limited or not, at any temperature that the paper tried, unless one foreign solid stayed favoured. The figures are rev-vdW-DF2's. Its new cases are too few for a pass. Of 6 processes that grew the metal, it grew it in 3, but all of those are just old cases with one more dose. In 6 that grew an oxide or a nitride, it grew no metal, but nothing else either. For 7 precursors, its temperatures of decomposition were a mean 219 K from the published ones (42% of the absolute temperature; +162 K with its sign), or 120 K (23%; +40 K) if their carbon can become graphite, against 85 K for guessing their median. Many of the published ones are only upper bounds, and one is disputed. On the old cases, which are no test of the changes, it grew the metal in 19 of the 24 that did (RPBE in 4, and rev-vdW-DF2 in 2 if every adsorbate crowds every other), and wrongly in 3 of the 11 that didn't. It was off by 78 K (16%; +58 K) in 18 lowest reported temperatures of growth, against 47 K for guessing, and by 267 K (50%; +255 K) in 8 of decomposition, or 126 K (24%; +37 K) with graphite, against 86 K. Temperatures outside 50 to 650 °C count as those ends, and without graphite 9 of the 15 precursors didn't decompose below 650 °C. Most of the processes that grew the metal burn the ligands of Ru, Rh or Ir, and none confirms the model's growth from a chloride, or of a silicide or an aluminide. The model also missed our pass mark on published processes for Co, Cu, Ni, Pt, W and four nitrides, with no silicide or aluminide among them. They were listed beforehand, but the model was then changed after runs on closely related cycles, and a few weren't calculated. In rev-vdW-DF2 it grew the metal in 13 of 15 that did (7 if every adsorbate crowds every other, and 4 in RPBE), though two of those were only a Cu precursor's own decomposition. The count stayed at 13 until more of nitrogen's steps were added, which made it 14, but that came after these results had been seen, so the gain is no test. It grew the metal in just 2 of 12 more that had been set aside as poorer tests. It grew a conducting nitride in 2 of 10 that did, and only from 450 °C. Of 28 that gave an oxide, another nitride or nothing, it wrongly grew the conductor in 11 (4 with that crowding), and nothing in 14. With O₂ or O₃ as the only co-reactant, all 12 processes of Co, Cu, Ni and W really gave oxides, but it gave the metal in 7. It was off by a mean 122 K (23% of the absolute temperature; +89 K with its sign) in 11 lowest reported temperatures of growth, most of all on the nitrides, against 79 K for guessing their median. In 11 temperatures of decomposition, many only bounds and none on Cu or Ni, it was off by 264 K (51%; +264 K), or 135 K (26%; +84 K) with graphite, against 66 K. Those figures count as 650 °C the 2 that didn't grow below that, and the 7 that didn't decompose (1 with graphite)."], "members": [{"member": "Mo₃Si(110)", "note": "None up to 923 K in rev-vdW-DF2, r²SCAN+rVV10 and RPBE. MoF4 leaves as fast as its vapour pressure in the model allows at 100 to 125 °C in rev-vdW-DF2; 200 to 250 °C in r²SCAN+rVV10; 150 to 200 °C in optB88-vdW. That rate is an upper bound, and the pressure can be several powers of ten off, so any etching, onset or end of growth there is unsure. At 275 °C in r²SCAN+rVV10 the cycles don't settle, but swing, and their mean is given. Such swings need the model's uniform layer, and may not be real. Near or below the simulated amounts of F*, DFT's layers rebuild the face or react, so their saturation is unsure, and a real face may go on reacting.", "optB88-vdW": 898.0}, {"member": "Mo₅Si₃(110)", "note": "None up to 923 K in rev-vdW-DF2, r²SCAN+rVV10, optB88-vdW and RPBE. Any metal from the precursor by itself grows at this compound face's rates, though it would soon cover the face, so such growth may be false. MoF4 leaves as fast as its vapour pressure in the model allows at 100 to 150 °C in rev-vdW-DF2; 200 to 275 °C in r²SCAN+rVV10; 150 to 225 °C in optB88-vdW. That rate is an upper bound, and the pressure can be several powers of ten off, so any etching, onset or end of growth there is unsure. Near or below the simulated amounts of F*, DFT's layers rebuild the face or react, so their saturation is unsure, and a real face may go on reacting."}, {"member": "hexagonal MoSi₂(10-11)", "note": "None up to 923 K in rev-vdW-DF2, r²SCAN+rVV10, optB88-vdW and RPBE. MoF4 leaves as fast as its vapour pressure in the model allows at 100 °C in rev-vdW-DF2; 150 °C in optB88-vdW. That rate is an upper bound, and the pressure can be several powers of ten off, so any etching, onset or end of growth there is unsure. At 300 °C in r²SCAN+rVV10 the cycles don't settle, but swing, and their mean is given. Such swings need the model's uniform layer, and may not be real. Near or below the simulated amounts of Cl* and F*, DFT's layers rebuild the face or react, so their saturation is unsure, and a real face may go on reacting."}, {"member": "tetragonal MoSi₂(110)", "note": "Perhaps lower in rev-vdW-DF2 and optB88-vdW. With shared crowding, 473 K. Any metal from the precursor by itself grows at this compound face's rates, though it would soon cover the face, so such growth may be false. That rate is an upper bound, and the pressure can be several powers of ten off, so any etching, onset or end of growth there is unsure. In rev-vdW-DF2 at 175 to 400 °C a dose converts or removes nearly all of the main solid in the one layer within reach, so with a deeper reach it might go on.", "rev-vdW-DF2": 323.0, "r²SCAN+rVV10": 373.0, "optB88-vdW": 323.0, "RPBE": 398.0}, {"member": "tetragonal MoSi₂(112)", "note": "None up to 923 K in rev-vdW-DF2, r²SCAN+rVV10, optB88-vdW and RPBE. Any metal from the precursor by itself grows at this compound face's rates, though it would soon cover the face, so such growth may be false. MoF4 leaves as fast as its vapour pressure in the model allows at 100 to 175 °C in rev-vdW-DF2; 200 to 275 °C in r²SCAN+rVV10; 150 to 275 °C in optB88-vdW. That rate is an upper bound, and the pressure can be several powers of ten off, so any etching, onset or end of growth there is unsure. Growth counts as self-limited at 475 to 650 °C in r²SCAN+rVV10; 525 to 600 °C in optB88-vdW, though it's unlimited at a lower temperature. Only thresholds tell the two apart, so it may still rise in step with the dose. Near or below the simulated amounts of F*, DFT's layers rebuild the face or react, so their saturation is unsure, and a real face may go on reacting."}]}, {"quantity": "the lowest temperature at which the precursor by itself goes on depositing its metal, or a carbide, nitride, oxide or phosphide of it, in K", "methods_and_checks": ["Our own mean-field simulations of thermal ALD on one face of the film, every 25 °C from 50 to 650 °C, with rate constants from plane-wave DFT: rev-vdW-DF2's structures and vibrations, and each functional's single points. Doses are 10 Pa of the precursor for 2 s and 100 Pa of each co-reactant for 10 s. optB88-vdW is close kin to rev-vdW-DF2, and RPBE has no dispersion, which can give a molecule a false barrier to landing. The model has only the film's own surface and buries free carbon only where a quantity says so, so it can miss the decomposition that ends a real window. It assumes that by-products never return, so that an uphill cycle can run, that a dose of Si or B limits itself, and that just one layer of a compound film can react in a cycle, and mixes freely. It also assumes that H and a co-reactant's own species don't crowd the precursor's, though in DFT's layers they do. Many windows rest on that, so a note gives rev-vdW-DF2's value with shared crowding where it differs. Each cycle has its own list of steps, whose choice can change a carbon-bearing precursor's growth hundreds of times, and decide whether there is any. A full layer can jam, since a step's products need their whole size in it, which can give a false lack of growth. Growth can be very sensitive to those sizes: making one residue 7% smaller cut one cycle's a hundredfold, and giving fragments that differ only in H their own sizes, in place of one, moved some onsets by over 200 K, in several functionals alike. Growth counts as the film's where it's near its composition, the precursor doesn't go on depositing with its residues, and no one foreign solid stays favoured, with over one atom a nm² of its foreign elements on the face, through all the doses (in unlimited growth, the precursor's) of the last cycle, or of most of the last ones where they swing. One usually is after some dose, so a real film may be impure. Growth doesn't count as self-limited where a longer dose of the precursor, or of a co-reactant with Al or Zn, was found to raise the deposit steeply, to several layers. All four functionals put every checked deposition from a halide, a carbonyl or RuO4 too far uphill, by about half of its enthalpy's mean size, so a lack of growth, or etching, may be false even where they agree. This model missed our pass mark against published processes (70% of each outcome right, and temperatures within 50 K, better than guessing their median and 75% in order). So did an earlier version, whose cases guided its changes. It ran at its own doses, on flat faces, and is fitted to no case, but wasn't built blind to any. Growth counted, self-limited or not, at any temperature that the paper tried, unless one foreign solid stayed favoured. The figures are rev-vdW-DF2's. Its new cases are too few for a pass. Of 6 processes that grew the metal, it grew it in 3, but all of those are just old cases with one more dose. In 6 that grew an oxide or a nitride, it grew no metal, but nothing else either. For 7 precursors, its temperatures of decomposition were a mean 219 K from the published ones (42% of the absolute temperature; +162 K with its sign), or 120 K (23%; +40 K) if their carbon can become graphite, against 85 K for guessing their median. Many of the published ones are only upper bounds, and one is disputed. On the old cases, which are no test of the changes, it grew the metal in 19 of the 24 that did (RPBE in 4, and rev-vdW-DF2 in 2 if every adsorbate crowds every other), and wrongly in 3 of the 11 that didn't. It was off by 78 K (16%; +58 K) in 18 lowest reported temperatures of growth, against 47 K for guessing, and by 267 K (50%; +255 K) in 8 of decomposition, or 126 K (24%; +37 K) with graphite, against 86 K. Temperatures outside 50 to 650 °C count as those ends, and without graphite 9 of the 15 precursors didn't decompose below 650 °C. Most of the processes that grew the metal burn the ligands of Ru, Rh or Ir, and none confirms the model's growth from a chloride, or of a silicide or an aluminide. The model also missed our pass mark on published processes for Co, Cu, Ni, Pt, W and four nitrides, with no silicide or aluminide among them. They were listed beforehand, but the model was then changed after runs on closely related cycles, and a few weren't calculated. In rev-vdW-DF2 it grew the metal in 13 of 15 that did (7 if every adsorbate crowds every other, and 4 in RPBE), though two of those were only a Cu precursor's own decomposition. The count stayed at 13 until more of nitrogen's steps were added, which made it 14, but that came after these results had been seen, so the gain is no test. It grew the metal in just 2 of 12 more that had been set aside as poorer tests. It grew a conducting nitride in 2 of 10 that did, and only from 450 °C. Of 28 that gave an oxide, another nitride or nothing, it wrongly grew the conductor in 11 (4 with that crowding), and nothing in 14. With O₂ or O₃ as the only co-reactant, all 12 processes of Co, Cu, Ni and W really gave oxides, but it gave the metal in 7. It was off by a mean 122 K (23% of the absolute temperature; +89 K with its sign) in 11 lowest reported temperatures of growth, most of all on the nitrides, against 79 K for guessing their median. In 11 temperatures of decomposition, many only bounds and none on Cu or Ni, it was off by 264 K (51%; +264 K), or 135 K (26%; +84 K) with graphite, against 66 K. Those figures count as 650 °C the 2 that didn't grow below that, and the 7 that didn't decompose (1 with graphite)."], "members": [{"member": "Mo₃Si(110)", "note": "None up to 923 K in rev-vdW-DF2, r²SCAN+rVV10, optB88-vdW and RPBE. MoF4 leaves as fast as its vapour pressure in the model allows at 100 °C in rev-vdW-DF2; 150 °C in optB88-vdW. That rate is an upper bound, and the pressure can be several powers of ten off, so any etching, onset or end of growth there is unsure. Near or below the simulated amounts of F*, DFT's layers rebuild the face or react, so their saturation is unsure, and a real face may go on reacting."}, {"member": "Mo₅Si₃(110)", "note": "None up to 923 K in rev-vdW-DF2, optB88-vdW and RPBE. Any metal from the precursor by itself grows at this compound face's rates, though it would soon cover the face, so such growth may be false. MoF4 leaves as fast as its vapour pressure in the model allows at 100 to 150 °C in rev-vdW-DF2; 200 to 275 °C in r²SCAN+rVV10; 150 to 225 °C in optB88-vdW. That rate is an upper bound, and the pressure can be several powers of ten off, so any etching, onset or end of growth there is unsure. Near or below the simulated amounts of F*, DFT's layers rebuild the face or react, so their saturation is unsure, and a real face may go on reacting.", "r²SCAN+rVV10": 523.0}, {"member": "hexagonal MoSi₂(10-11)", "note": "None up to 923 K in rev-vdW-DF2, r²SCAN+rVV10, optB88-vdW and RPBE. MoF4 leaves as fast as its vapour pressure in the model allows at 100 °C in rev-vdW-DF2; 150 °C in optB88-vdW. That rate is an upper bound, and the pressure can be several powers of ten off, so any etching, onset or end of growth there is unsure. Near or below the simulated amounts of F*, DFT's layers rebuild the face or react, so their saturation is unsure, and a real face may go on reacting."}, {"member": "tetragonal MoSi₂(110)", "note": "None up to 923 K in r²SCAN+rVV10 and RPBE. Any metal from the precursor by itself grows at this compound face's rates, though it would soon cover the face, so such growth may be false. That rate is an upper bound, and the pressure can be several powers of ten off, so any etching, onset or end of growth there is unsure.", "rev-vdW-DF2": 698.0, "optB88-vdW": 698.0}, {"member": "tetragonal MoSi₂(112)", "note": "None up to 923 K in RPBE. Perhaps lower in rev-vdW-DF2 and optB88-vdW. Any metal from the precursor by itself grows at this compound face's rates, though it would soon cover the face, so such growth may be false. MoF4 leaves as fast as its vapour pressure in the model allows at 100 to 175 °C in rev-vdW-DF2; 200 to 275 °C in r²SCAN+rVV10; 150 to 275 °C in optB88-vdW. That rate is an upper bound, and the pressure can be several powers of ten off, so any etching, onset or end of growth there is unsure. Near or below the simulated amounts of F*, DFT's layers rebuild the face or react, so their saturation is unsure, and a real face may go on reacting.", "rev-vdW-DF2": 323.0, "r²SCAN+rVV10": 398.0, "optB88-vdW": 323.0}]}, {"quantity": "the width of the film's window of self-limited growth up to 400 °C, in K (25 for each temperature in it)", "methods_and_checks": ["Our own mean-field simulations of thermal ALD on one face of the film, every 25 °C from 50 to 650 °C, with rate constants from plane-wave DFT: rev-vdW-DF2's structures and vibrations, and each functional's single points. Doses are 10 Pa of the precursor for 2 s and 100 Pa of each co-reactant for 10 s. optB88-vdW is close kin to rev-vdW-DF2, and RPBE has no dispersion, which can give a molecule a false barrier to landing. The model has only the film's own surface and buries free carbon only where a quantity says so, so it can miss the decomposition that ends a real window. It assumes that by-products never return, so that an uphill cycle can run, that a dose of Si or B limits itself, and that just one layer of a compound film can react in a cycle, and mixes freely. It also assumes that H and a co-reactant's own species don't crowd the precursor's, though in DFT's layers they do. Many windows rest on that, so a note gives rev-vdW-DF2's value with shared crowding where it differs. Each cycle has its own list of steps, whose choice can change a carbon-bearing precursor's growth hundreds of times, and decide whether there is any. A full layer can jam, since a step's products need their whole size in it, which can give a false lack of growth. Growth can be very sensitive to those sizes: making one residue 7% smaller cut one cycle's a hundredfold, and giving fragments that differ only in H their own sizes, in place of one, moved some onsets by over 200 K, in several functionals alike. Growth counts as the film's where it's near its composition, the precursor doesn't go on depositing with its residues, and no one foreign solid stays favoured, with over one atom a nm² of its foreign elements on the face, through all the doses (in unlimited growth, the precursor's) of the last cycle, or of most of the last ones where they swing. One usually is after some dose, so a real film may be impure. Growth doesn't count as self-limited where a longer dose of the precursor, or of a co-reactant with Al or Zn, was found to raise the deposit steeply, to several layers. All four functionals put every checked deposition from a halide, a carbonyl or RuO4 too far uphill, by about half of its enthalpy's mean size, so a lack of growth, or etching, may be false even where they agree. This model missed our pass mark against published processes (70% of each outcome right, and temperatures within 50 K, better than guessing their median and 75% in order). So did an earlier version, whose cases guided its changes. It ran at its own doses, on flat faces, and is fitted to no case, but wasn't built blind to any. Growth counted, self-limited or not, at any temperature that the paper tried, unless one foreign solid stayed favoured. The figures are rev-vdW-DF2's. Its new cases are too few for a pass. Of 6 processes that grew the metal, it grew it in 3, but all of those are just old cases with one more dose. In 6 that grew an oxide or a nitride, it grew no metal, but nothing else either. For 7 precursors, its temperatures of decomposition were a mean 219 K from the published ones (42% of the absolute temperature; +162 K with its sign), or 120 K (23%; +40 K) if their carbon can become graphite, against 85 K for guessing their median. Many of the published ones are only upper bounds, and one is disputed. On the old cases, which are no test of the changes, it grew the metal in 19 of the 24 that did (RPBE in 4, and rev-vdW-DF2 in 2 if every adsorbate crowds every other), and wrongly in 3 of the 11 that didn't. It was off by 78 K (16%; +58 K) in 18 lowest reported temperatures of growth, against 47 K for guessing, and by 267 K (50%; +255 K) in 8 of decomposition, or 126 K (24%; +37 K) with graphite, against 86 K. Temperatures outside 50 to 650 °C count as those ends, and without graphite 9 of the 15 precursors didn't decompose below 650 °C. Most of the processes that grew the metal burn the ligands of Ru, Rh or Ir, and none confirms the model's growth from a chloride, or of a silicide or an aluminide. The model also missed our pass mark on published processes for Co, Cu, Ni, Pt, W and four nitrides, with no silicide or aluminide among them. They were listed beforehand, but the model was then changed after runs on closely related cycles, and a few weren't calculated. In rev-vdW-DF2 it grew the metal in 13 of 15 that did (7 if every adsorbate crowds every other, and 4 in RPBE), though two of those were only a Cu precursor's own decomposition. The count stayed at 13 until more of nitrogen's steps were added, which made it 14, but that came after these results had been seen, so the gain is no test. It grew the metal in just 2 of 12 more that had been set aside as poorer tests. It grew a conducting nitride in 2 of 10 that did, and only from 450 °C. Of 28 that gave an oxide, another nitride or nothing, it wrongly grew the conductor in 11 (4 with that crowding), and nothing in 14. With O₂ or O₃ as the only co-reactant, all 12 processes of Co, Cu, Ni and W really gave oxides, but it gave the metal in 7. It was off by a mean 122 K (23% of the absolute temperature; +89 K with its sign) in 11 lowest reported temperatures of growth, most of all on the nitrides, against 79 K for guessing their median. In 11 temperatures of decomposition, many only bounds and none on Cu or Ni, it was off by 264 K (51%; +264 K), or 135 K (26%; +84 K) with graphite, against 66 K. Those figures count as 650 °C the 2 that didn't grow below that, and the 7 that didn't decompose (1 with graphite)."], "members": [{"member": "Mo₃Si(110)", "note": "MoF4 leaves as fast as its vapour pressure in the model allows at 100 to 125 °C in rev-vdW-DF2; 200 to 250 °C in r²SCAN+rVV10; 150 to 200 °C in optB88-vdW. That rate is an upper bound, and the pressure can be several powers of ten off, so any etching, onset or end of growth there is unsure. At 275 °C in r²SCAN+rVV10 the cycles don't settle, but swing, and their mean is given. Such swings need the model's uniform layer, and may not be real. Near or below the simulated amounts of F*, DFT's layers rebuild the face or react, so their saturation is unsure, and a real face may go on reacting.", "rev-vdW-DF2": 0.0, "r²SCAN+rVV10": 0.0, "optB88-vdW": 0.0, "RPBE": 0.0}, {"member": "Mo₅Si₃(110)", "note": "Any metal from the precursor by itself grows at this compound face's rates, though it would soon cover the face, so such growth may be false. MoF4 leaves as fast as its vapour pressure in the model allows at 100 to 150 °C in rev-vdW-DF2; 200 to 275 °C in r²SCAN+rVV10; 150 to 225 °C in optB88-vdW. That rate is an upper bound, and the pressure can be several powers of ten off, so any etching, onset or end of growth there is unsure. Near or below the simulated amounts of F*, DFT's layers rebuild the face or react, so their saturation is unsure, and a real face may go on reacting.", "rev-vdW-DF2": 0.0, "r²SCAN+rVV10": 0.0, "optB88-vdW": 0.0, "RPBE": 0.0}, {"member": "hexagonal MoSi₂(10-11)", "note": "MoF4 leaves as fast as its vapour pressure in the model allows at 100 °C in rev-vdW-DF2; 150 °C in optB88-vdW. That rate is an upper bound, and the pressure can be several powers of ten off, so any etching, onset or end of growth there is unsure. At 300 °C in r²SCAN+rVV10 the cycles don't settle, but swing, and their mean is given. Such swings need the model's uniform layer, and may not be real. Near or below the simulated amounts of Cl* and F*, DFT's layers rebuild the face or react, so their saturation is unsure, and a real face may go on reacting.", "rev-vdW-DF2": 0.0, "r²SCAN+rVV10": 0.0, "optB88-vdW": 0.0, "RPBE": 0.0}, {"member": "tetragonal MoSi₂(110)", "note": "With shared crowding, 225 K. Any metal from the precursor by itself grows at this compound face's rates, though it would soon cover the face, so such growth may be false. That rate is an upper bound, and the pressure can be several powers of ten off, so any etching, onset or end of growth there is unsure. In rev-vdW-DF2 at 175 to 400 °C a dose converts or removes nearly all of the main solid in the one layer within reach, so with a deeper reach it might go on.", "RPBE": 50.0}, {"member": "tetragonal MoSi₂(112)", "note": "Any metal from the precursor by itself grows at this compound face's rates, though it would soon cover the face, so such growth may be false. MoF4 leaves as fast as its vapour pressure in the model allows at 100 to 175 °C in rev-vdW-DF2; 200 to 275 °C in r²SCAN+rVV10; 150 to 275 °C in optB88-vdW. That rate is an upper bound, and the pressure can be several powers of ten off, so any etching, onset or end of growth there is unsure. Growth counts as self-limited at 475 to 650 °C in r²SCAN+rVV10; 525 to 600 °C in optB88-vdW, though it's unlimited at a lower temperature. Only thresholds tell the two apart, so it may still rise in step with the dose. Near or below the simulated amounts of F*, DFT's layers rebuild the face or react, so their saturation is unsure, and a real face may go on reacting.", "rev-vdW-DF2": 0.0, "r²SCAN+rVV10": 0.0, "optB88-vdW": 0.0, "RPBE": 0.0}]}]}